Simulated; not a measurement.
{"material": "Immm Li₂PdO₂(001) on Pnma GeS(100)", "family": "junctions of semiconductors and insulators", "design": {"substrate": "GeS", "film": "Li2PdO2", "fit": 1}, "method": "One abrupt interface between two stoichiometric slabs in vacuum, at 0 K, with the film strained to the substrate. Indices are on the axes of each space group's standard setting. Each crystal was relaxed beforehand in r²SCAN+rVV10 in VASP. The learned potential PET-MAD ranked its faces and endings, and with D3 chose the arrangement, and but for magnetic metals and some other magnets set the film's thinning and inner displacements and each slab's far face, which DFT holds as they are. r²SCAN+rVV10 in our DFT code (PAW, 480 eV, dipole correction) relaxed up to 6 Å on each side of the interface, and the same atoms of each slab alone, for up to three pairs of endings. The values are those of the pair with the highest work of separation less the cost of its two cuts, which is the potential's less what the bare slabs gain in DFT. Band edges are those of the unstrained bulk crystals in HSE06, plus any spin–orbit shift from r²SCAN in VASP, lined up by the atoms' potentials in each slab's middle, and followed to the interface along any field there.", "check_against_measurements": {"summary": "The valence offsets were compared with published measurements on 103 pairs, whatever face was measured, and the conduction offsets on 40, many of them derived from measured gaps. They were 0.91 and 0.93 eV off (root mean square). Half of the valence offsets were within 0.38 eV, but 19 missed by over 1 eV, and the worst by 3.9 eV. Sorted afterwards, those with a face that is said to be made neutral by a partly filled plane, or with a warning of a field, did no better than predicting no change, and those with a gap of over 6 eV were about 1.2 eV off. The work and the dipole are unchecked. About a fifth of the library was added after this comparison: most of its magnets, ordered alloys and semimetals, every crystal of over 24 atoms, and those with Pr, Nd or a noble gas.", "properties": {"valence offset": {"bar": "missed, with a mean error in a change of 0.92 eV, against a bar of 0.35 and 1.76 for predicting no change", "least_change_taken_as_resolved": "0.95 eV"}, "conduction offset": {"bar": "missed, with a mean error in a change of 0.70 eV, against a bar of 0.35 and 1.42 for predicting no change", "least_change_taken_as_resolved": "0.95 eV"}}}, "known_limit": "Our DFT code often warns that a k-mesh, which is shifted off Γ, lacks the crystal's symmetry. For 107 bulk crystals with that warning, the HSE06 gaps were within 0.1 eV of VASP's. Its effect on the slabs is untested.", "warnings": ["Nothing tests how far the two crystals would react in time, or whether this interface could be grown. Other faces, endings or oxygen contents can give very different values."], "substrate": {"formula": "GeS", "space_group": "Pnma", "lattice_lengths_A": [10.519, 3.602, 4.409], "face": "(100)", "cells_in_the_ending": 1, "outer_planes_before_relaxing": "GeS, GeS at 2.5 Å", "on_the_relaxed_bare_face": "each element's outermost atom lies at a depth of 0.0 Å for Ge and 0.3 Å for S", "hse06_gap_eV": 1.69, "r2scan_rvv10_gap_without_spin_orbit_coupling_eV": 1.3, "spin_orbit_coupling_included": true, "bare_ionisation_energy_eV": 5.16, "bare_electron_affinity_eV": 3.47}, "film": {"formula": "Li2PdO2", "space_group": "Immm", "lattice_lengths_A": [2.988, 3.732, 9.159], "face": "(001)", "cells_in_the_ending": 1, "outer_planes_before_relaxing": "Li, O at 0.4 Å, Pd at 1.8 Å", "on_the_relaxed_bare_face": "each element's outermost atom lies at a depth of 0.0 Å for Li, 0.2 Å for O and 1.6 Å for Pd", "note": "The lattice lengths are the unstrained crystal's, and the bare levels the strained film's.", "hse06_gap_eV": 3.25, "r2scan_rvv10_gap_without_spin_orbit_coupling_eV": 1.61, "spin_orbit_coupling_included": true, "bare_ionisation_energy_eV": 4.87, "bare_electron_affinity_eV": 1.63}, "fit": "3 cells of Li₂PdO₂(001) on 2 of GeS(100), with [010] along [010], in 31.8 Å² and 115 atoms; the film is strained by −1.6% and −3.5% in the plane and +2.4% along its normal", "values": {"valence_offset_eV": -0.81, "conduction_offset_eV": 0.74, "work_of_separation_J_per_m2": 0.49, "shortest_distance_across_A": 2.26, "interface_dipole_eV": -1.1, "alignment": "straddling (type I), with the lower conduction edge in GeS and the higher valence edge in GeS"}, "standard_errors": {}, "definitions": {"valence_offset_eV": "The film's valence edge less the substrate's.", "conduction_offset_eV": "The film's conduction edge less the substrate's.", "work_of_separation_J_per_m2": "The energy to part the interface into two relaxed slabs, with the film still strained.", "shortest_distance_across_A": "The shortest distance between an atom of the substrate and one of the film.", "interface_dipole_eV": "How far joining raises the film's levels against the substrate's, from where a common vacuum level puts them."}, "search": ["the learned potential PET-MAD, with D3's dispersion, relaxed 32 placings, and has a work of separation of 0.59 J/m² for this one", "GeS ends, before relaxing and in one cell of its face, in GeS, GeS at 2.5 Å", "Li₂PdO₂ ends, before relaxing and in one cell of its face, in Li, O at 0.4 Å, Pd at 1.8 Å"], "other_endings": [], "bonding": "shortest distance across 2.26 Å (O–Ge, the film's atom first); contacts within 1.17 times their covalent radii and 0.7 Å of both atoms' shortest: Li–S 6.3 per nm² at 2.55–2.63 Å", "structure": {"cell_A": [[3.602, 0.0, 0.0], [0.0, 8.819, 0.0], [0.0, 0.0, 61.44]], "symbols": "Ge S S Ge Ge S S Ge Ge S S Ge Ge S S Ge Ge S S Ge Ge S S Ge Ge S S Ge Ge S S Ge Ge S S Ge Ge S S Ge Li O Pd O Li Li O Pd O Li Li O Pd O Li Li O Pd O Li Li O Pd O Li Li O Pd O Li Li O Pd O Li Li O Pd O Li Li O Pd O Li Li O Pd O Li Li O Pd O Li Li O Pd O Li Li O Pd O Li Li O Pd O Li Li O Pd O Li", "substrate_atoms": 40, "positions_from_the_learned_potential_A": [[2.7, 2.65, 6.64], [0.9, 4.25, 6.95], [2.7, 2.06, 8.98], [0.9, 0.46, 9.28], [2.7, 3.83, 12.0], [0.9, 2.24, 12.3], [2.7, 0.03, 14.37], [0.9, 1.63, 14.66], [2.7, 2.78, 17.26], [0.9, 4.38, 17.56], [2.7, 2.17, 19.63], [0.9, 0.58, 19.92], [2.7, 3.83, 22.52], [0.9, 2.24, 22.82], [2.7, 0.03, 24.89], [0.9, 1.63, 25.18], [2.69, 2.63, 28.06], [0.89, 4.27, 28.15], [2.68, 2.14, 30.58], [0.87, 0.51, 30.9], [2.7, 7.06, 6.64], [0.9, 8.66, 6.95], [2.7, 6.47, 8.98], [0.9, 4.87, 9.28], [2.7, 8.24, 12.0], [0.9, 6.64, 12.3], [2.7, 4.44, 14.37], [0.9, 6.03, 14.66], [2.7, 7.19, 17.26], [0.9, 8.79, 17.56], [2.7, 6.58, 19.63], [0.9, 4.99, 19.92], [2.7, 8.24, 22.52], [0.9, 6.64, 22.82], [2.7, 4.44, 24.89], [0.9, 6.03, 25.18], [2.69, 7.35, 27.75], [0.89, 0.06, 28.11], [2.69, 6.6, 30.14], [0.89, 5.02, 30.42], [2.66, 6.74, 54.8], [0.86, 6.75, 54.61], [0.86, 5.28, 53.23], [0.86, 6.75, 51.81], [2.66, 6.75, 51.3], [0.86, 5.28, 50.44], [2.66, 5.28, 49.94], [2.66, 6.75, 48.54], [2.66, 5.28, 47.13], [0.86, 5.28, 46.64], [2.66, 6.75, 45.75], [0.86, 6.75, 45.26], [0.86, 5.28, 43.85], [0.86, 6.75, 42.45], [2.66, 6.75, 41.95], [0.86, 8.22, 41.06], [2.66, 8.22, 40.57], [2.66, 6.75, 39.16], [2.66, 5.28, 37.76], [0.86, 5.29, 37.26], [2.67, 6.75, 36.39], [0.86, 6.78, 35.89], [0.86, 5.28, 34.49], [0.87, 6.73, 33.11], [2.67, 6.82, 32.64], [2.66, 0.86, 54.8], [0.86, 0.87, 54.61], [0.86, 8.22, 53.23], [0.86, 0.87, 51.81], [2.66, 0.87, 51.3], [0.86, 8.22, 50.44], [2.66, 8.22, 49.94], [2.66, 0.87, 48.54], [2.66, 8.22, 47.13], [0.86, 8.22, 46.64], [2.66, 0.87, 45.75], [0.86, 0.87, 45.26], [0.86, 8.22, 43.85], [0.86, 0.87, 42.45], [2.66, 0.87, 41.95], [0.86, 2.34, 41.06], [2.66, 2.34, 40.57], [2.66, 0.87, 39.16], [2.66, 8.22, 37.76], [0.86, 8.22, 37.26], [2.66, 0.86, 36.42], [0.86, 0.85, 35.88], [0.87, 8.21, 34.46], [0.87, 0.88, 33.02], [2.67, 1.06, 33.16], [2.66, 3.8, 54.8], [0.86, 3.81, 54.61], [0.86, 2.34, 53.23], [0.86, 3.81, 51.81], [2.66, 3.81, 51.3], [0.86, 2.34, 50.44], [2.66, 2.34, 49.94], [2.66, 3.81, 48.54], [2.66, 2.34, 47.13], [0.86, 2.34, 46.64], [2.66, 3.81, 45.75], [0.86, 3.81, 45.26], [0.86, 2.34, 43.85], [0.86, 3.81, 42.45], [2.66, 3.81, 41.95], [0.86, 5.28, 41.06], [2.66, 5.28, 40.57], [2.66, 3.81, 39.16], [2.66, 2.34, 37.76], [0.86, 2.34, 37.26], [2.66, 3.82, 36.41], [0.86, 3.8, 35.92], [0.86, 2.35, 34.49], [0.86, 3.81, 33.15], [2.66, 3.78, 32.6]], "relaxed_positions_A": [[2.7, 2.65, 6.64], [0.9, 4.25, 6.95], [2.7, 2.06, 8.98], [0.9, 0.46, 9.28], [2.7, 3.83, 12.0], [0.9, 2.24, 12.3], [2.7, 0.03, 14.37], [0.9, 1.63, 14.66], [2.7, 2.78, 17.26], [0.9, 4.38, 17.56], [2.7, 2.17, 19.63], [0.9, 0.58, 19.92], [2.7, 3.83, 22.52], [0.9, 2.24, 22.82], [2.7, 0.03, 24.89], [0.9, 1.63, 25.18], [2.69, 2.69, 27.98], [0.89, 4.32, 28.09], [2.69, 2.17, 30.47], [0.88, 0.54, 30.76], [2.7, 7.06, 6.64], [0.9, 8.66, 6.95], [2.7, 6.47, 8.98], [0.9, 4.87, 9.28], [2.7, 8.24, 12.0], [0.9, 6.64, 12.3], [2.7, 4.44, 14.37], [0.9, 6.03, 14.66], [2.7, 7.19, 17.26], [0.9, 8.79, 17.56], [2.7, 6.58, 19.63], [0.9, 4.99, 19.92], [2.7, 8.24, 22.52], [0.9, 6.64, 22.82], [2.7, 4.44, 24.89], [0.9, 6.03, 25.18], [2.69, 7.41, 27.68], [0.89, 0.12, 28.07], [2.69, 6.63, 30.07], [0.89, 5.06, 30.35], [2.67, 6.74, 54.78], [0.87, 6.76, 54.59], [0.87, 5.29, 53.21], [0.87, 6.75, 51.79], [2.67, 6.75, 51.28], [0.87, 5.28, 50.42], [2.67, 5.29, 49.92], [2.67, 6.75, 48.52], [2.67, 5.28, 47.11], [0.87, 5.28, 46.62], [2.67, 6.75, 45.73], [0.87, 6.76, 45.24], [0.87, 5.28, 43.83], [0.87, 6.75, 42.43], [2.67, 6.75, 41.93], [0.87, 8.22, 41.04], [2.67, 8.23, 40.55], [2.67, 6.75, 39.14], [2.67, 5.29, 37.73], [0.87, 5.29, 37.23], [2.67, 6.76, 36.36], [0.87, 6.79, 35.86], [0.87, 5.29, 34.45], [0.87, 6.74, 33.07], [2.68, 6.83, 32.62], [2.67, 0.86, 54.78], [0.87, 0.88, 54.59], [0.87, 8.23, 53.21], [0.87, 0.88, 51.79], [2.67, 0.87, 51.28], [0.87, 8.22, 50.42], [2.67, 8.23, 49.92], [2.67, 0.88, 48.52], [2.67, 8.22, 47.11], [0.87, 8.22, 46.62], [2.67, 0.87, 45.73], [0.87, 0.88, 45.24], [0.87, 8.22, 43.83], [0.87, 0.87, 42.43], [2.67, 0.88, 41.93], [0.87, 2.34, 41.04], [2.67, 2.35, 40.55], [2.67, 0.88, 39.14], [2.67, 8.22, 37.74], [0.87, 8.22, 37.23], [2.67, 0.87, 36.39], [0.87, 0.86, 35.85], [0.87, 8.21, 34.42], [0.87, 0.88, 32.99], [2.67, 1.05, 33.09], [2.67, 3.8, 54.78], [0.87, 3.82, 54.59], [0.87, 2.35, 53.21], [0.87, 3.82, 51.79], [2.67, 3.81, 51.28], [0.87, 2.34, 50.42], [2.67, 2.35, 49.92], [2.67, 3.81, 48.52], [2.67, 2.34, 47.11], [0.87, 2.35, 46.62], [2.67, 3.81, 45.73], [0.87, 3.82, 45.24], [0.87, 2.35, 43.83], [0.87, 3.81, 42.43], [2.67, 3.82, 41.93], [0.87, 5.28, 41.04], [2.67, 5.29, 40.55], [2.67, 3.81, 39.14], [2.67, 2.34, 37.74], [0.87, 2.35, 37.23], [2.67, 3.82, 36.37], [0.87, 3.8, 35.87], [0.87, 2.36, 34.45], [0.87, 3.81, 33.1], [2.67, 3.78, 32.56]], "largest_force_eV_per_A": 0.058}, "run_times": ["structure search with the learned potential PET-MAD and D3 (115 atoms): 212 s on 16 vCPUs (AMD EPYC).", "r²SCAN+rVV10 potentials and edges of a bulk crystal in our DFT code, 2 runs (5 to 8 atoms): 6 to 11 s each on 16 vCPUs (Intel Xeon).", "HSE06 band edges of a bulk crystal in our DFT code, 2 runs (5 to 8 atoms): 6 s each on 16 vCPUs (AMD EPYC).", "r²SCAN+rVV10 relaxation of a slab in our DFT code, 3 runs (40 to 115 atoms): 34 to 317 s each on 16 vCPUs (AMD EPYC, Intel Xeon).", "r²SCAN+rVV10 single point of a slab in our DFT code, 3 runs (40 to 115 atoms): 27 to 179 s each on 16 vCPUs (AMD EPYC)."]}